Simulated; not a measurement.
{"series": "The ideal strength of D0₂₂ TaAl3 in tension along [1 0 0], by pressure", "what_changes": "the hydrostatic pressure", "about": "These values are gathered from the members' own records, and the series may have further members that aren't given here. A pair of members is compared in the methods that have both. The methods disagree on it if two put it in opposite orders, each by more than any stated margin, and it's otherwise too close to tell if one is within that margin. Signs are counted likewise. A percentage is null where the mean size is within the margin. Agreement between methods doesn't show that they're right.", "quantities": [{"quantity": "the peak stress, in GPa", "methods_and_checks": [{"for": ["-2 GPa", "4 GPa", "8 GPa"], "about": "The ideal strength is the first peak of the true stress against the engineering strain, along a path that keeps the cell's periodicity and the symmetry that the load leaves. It is an upper bound for a crystal with no defects, and real ones usually fail far below it. Each functional followed its own path in VASP 6.6.1 (a patched build). Values of this sort haven't been checked against measurements."}, {"for": ["0 GPa"], "about": "The ideal strength is the first peak of the true stress against the engineering strain, along a path that keeps the cell's periodicity and the symmetry that the load leaves. It is an upper bound for a crystal with no defects, and real ones usually fail far below it. Each functional followed its own path in VASP 6.6.1 (a patched build). On the cases calculated so far, the main method missed its check against published measurements, most of them taken from abstracts or at second hand: the limit in tension should be at least the strength of the best whiskers, nanowires and sheets, and was 2.4 times that at the median of 31 axes. But it was over 10% below in 5, mostly fcc metals along [1 1 0], whose measurements are themselves doubtful. Over all, the order was right in 84% of the pairs whose measurements differ by over 30%."}], "members": [{"member": "-2 GPa", "note": "In r²SCAN the path becomes unstable at about 13.5% strain and 22.1 GPa, which is 98% of its highest stress, by a soft phonon at q = (0.5, 0.5, 0). Beyond that the crystal would leave this path. It may fail there, or turn into a less symmetric form that carries more, which wasn't followed.", "r2SCAN": 22.6, "PBEsol": 19.8, "RPBE": 18.3}, {"member": "0 GPa", "note": "In r²SCAN the path becomes unstable at about 13.5% strain and 23.1 GPa, which is 98% of its highest stress, by a soft phonon at q = (0.5, 0.5, 0). Beyond that the crystal would leave this path. It may fail there, or turn into a less symmetric form that carries more, which wasn't followed.", "r2SCAN": 23.6, "PBEsol": 20.6, "RPBE": 19.2}, {"member": "4 GPa", "note": "In r²SCAN the path becomes unstable at about 13.5% strain and 24.8 GPa, which is 98% of its highest stress, by a soft phonon at q = (0.5, 0.5, 0). Beyond that the crystal would leave this path. It may fail there, or turn into a less symmetric form that carries more, which wasn't followed.", "r2SCAN": 25.4, "PBEsol": 22.2, "RPBE": 20.9}, {"member": "8 GPa", "note": "In r²SCAN the path becomes unstable at about 13.5% strain and 26.4 GPa, which is 98% of its highest stress, by a soft phonon at q = (0.5, 0.5, 0). Beyond that the crystal would leave this path. It may fail there, or turn into a less symmetric form that carries more, which wasn't followed.", "r2SCAN": 27.0, "PBEsol": 23.7, "RPBE": 22.6}], "agreement": {"margin": 0.2, "all methods": {"on_each_member's_sign": {"agree": 4, "disagree": 0}, "on_each_pair's_order": {"agree": 6, "disagree": 0}}, "PBEsol against r2SCAN": {"on_each_member's_sign": {"agree": 4, "disagree": 0}, "on_each_pair's_order": {"agree": 6, "disagree": 0}, "mean_difference": -3.08, "mean_absolute_difference_as_percent_of_the_mean_size": 12.5, "mean_absolute_difference_in_changes_between_members_as_percent_of_their_mean_size": 11.3}, "RPBE against r2SCAN": {"on_each_member's_sign": {"agree": 4, "disagree": 0}, "on_each_pair's_order": {"agree": 6, "disagree": 0}, "mean_difference": -4.4, "mean_absolute_difference_as_percent_of_the_mean_size": 17.8, "mean_absolute_difference_in_changes_between_members_as_percent_of_their_mean_size": 4.0}}}, {"quantity": "the strain at the peak, in per cent", "methods_and_checks": [{"for": ["-2 GPa", "4 GPa", "8 GPa"], "about": "The ideal strength is the first peak of the true stress against the engineering strain, along a path that keeps the cell's periodicity and the symmetry that the load leaves. It is an upper bound for a crystal with no defects, and real ones usually fail far below it. Each functional followed its own path in VASP 6.6.1 (a patched build). Values of this sort haven't been checked against measurements."}, {"for": ["0 GPa"], "about": "The ideal strength is the first peak of the true stress against the engineering strain, along a path that keeps the cell's periodicity and the symmetry that the load leaves. It is an upper bound for a crystal with no defects, and real ones usually fail far below it. Each functional followed its own path in VASP 6.6.1 (a patched build). On the cases calculated so far, the main method missed its check against published measurements, most of them taken from abstracts or at second hand: the limit in tension should be at least the strength of the best whiskers, nanowires and sheets, and was 2.4 times that at the median of 31 axes. But it was over 10% below in 5, mostly fcc metals along [1 1 0], whose measurements are themselves doubtful. Over all, the order was right in 84% of the pairs whose measurements differ by over 30%."}], "members": [{"member": "-2 GPa", "note": "In r²SCAN the path becomes unstable at about 13.5% strain and 22.1 GPa, which is 98% of its highest stress, by a soft phonon at q = (0.5, 0.5, 0). Beyond that the crystal would leave this path. It may fail there, or turn into a less symmetric form that carries more, which wasn't followed.", "r2SCAN": 15.0, "PBEsol": 13.3, "RPBE": 13.8}, {"member": "0 GPa", "note": "In r²SCAN the path becomes unstable at about 13.5% strain and 23.1 GPa, which is 98% of its highest stress, by a soft phonon at q = (0.5, 0.5, 0). Beyond that the crystal would leave this path. It may fail there, or turn into a less symmetric form that carries more, which wasn't followed.", "r2SCAN": 14.6, "PBEsol": 13.8, "RPBE": 13.8}, {"member": "4 GPa", "note": "In r²SCAN the path becomes unstable at about 13.5% strain and 24.8 GPa, which is 98% of its highest stress, by a soft phonon at q = (0.5, 0.5, 0). Beyond that the crystal would leave this path. It may fail there, or turn into a less symmetric form that carries more, which wasn't followed.", "r2SCAN": 14.6, "PBEsol": 13.8, "RPBE": 13.8}, {"member": "8 GPa", "note": "In r²SCAN the path becomes unstable at about 13.5% strain and 26.4 GPa, which is 98% of its highest stress, by a soft phonon at q = (0.5, 0.5, 0). Beyond that the crystal would leave this path. It may fail there, or turn into a less symmetric form that carries more, which wasn't followed.", "r2SCAN": 14.5, "PBEsol": 13.8, "RPBE": 13.3}], "agreement": {"margin": 2.0, "all methods": {"on_each_member's_sign": {"agree": 4, "disagree": 0}, "on_each_pair's_order": {"agree": 0, "disagree": 0, "too_close_to_tell": 6}}, "PBEsol against r2SCAN": {"on_each_member's_sign": {"agree": 4, "disagree": 0}, "on_each_pair's_order": {"agree": 0, "disagree": 0, "too_close_to_tell": 6}, "mean_difference": -1.0, "mean_absolute_difference_as_percent_of_the_mean_size": 6.8, "mean_absolute_difference_in_changes_between_members_as_percent_of_their_mean_size": null}, "RPBE against r2SCAN": {"on_each_member's_sign": {"agree": 4, "disagree": 0}, "on_each_pair's_order": {"agree": 0, "disagree": 0, "too_close_to_tell": 6}, "mean_difference": -1.0, "mean_absolute_difference_as_percent_of_the_mean_size": 6.8, "mean_absolute_difference_in_changes_between_members_as_percent_of_their_mean_size": null}}}]}